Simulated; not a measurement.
{"material": "Fm-3m K₂Se(110) on F-43m AlP(110)", "family": "junctions of semiconductors and insulators", "design": {"substrate": "AlP", "film": "K2Se", "fit": 1}, "method": "One abrupt interface between two stoichiometric slabs in vacuum, at 0 K, with the film strained to the substrate. Indices are on the axes of each space group's standard setting. Each crystal was relaxed beforehand in r²SCAN+rVV10 in VASP. The learned potential PET-MAD ranked its faces and endings, and with D3 chose the arrangement, and but for magnetic metals and some other magnets set the film's thinning and inner displacements and each slab's far face, which DFT holds as they are. r²SCAN+rVV10 in our DFT code (PAW, 480 eV, dipole correction) relaxed up to 6 Å on each side of the interface, and the same atoms of each slab alone, for up to three pairs of endings. The values are those of the pair with the highest work of separation less the cost of its two cuts, which is the potential's less what the bare slabs gain in DFT. Band edges are those of the unstrained bulk crystals in HSE06, plus any spin–orbit shift from r²SCAN in VASP, lined up by the atoms' potentials in each slab's middle, and followed to the interface along any field there.", "check_against_measurements": {"summary": "The valence offsets were compared with published measurements on 103 pairs, whatever face was measured, and the conduction offsets on 40, many of them derived from measured gaps. They were 0.91 and 0.93 eV off (root mean square). Half of the valence offsets were within 0.38 eV, but 19 missed by over 1 eV, and the worst by 3.9 eV. Sorted afterwards, those with a face that is said to be made neutral by a partly filled plane, or with a warning of a field, did no better than predicting no change, and those with a gap of over 6 eV were about 1.2 eV off. The work and the dipole are unchecked. About a fifth of the library was added after this comparison: most of its magnets, ordered alloys and semimetals, every crystal of over 24 atoms, and those with Pr, Nd or a noble gas.", "properties": {"valence offset": {"bar": "missed, with a mean error in a change of 0.92 eV, against a bar of 0.35 and 1.76 for predicting no change", "least_change_taken_as_resolved": "0.95 eV"}, "conduction offset": {"bar": "missed, with a mean error in a change of 0.70 eV, against a bar of 0.35 and 1.42 for predicting no change", "least_change_taken_as_resolved": "0.95 eV"}}}, "known_limit": "Our DFT code often warns that a k-mesh, which is shifted off Γ, lacks the crystal's symmetry. For 107 bulk crystals with that warning, the HSE06 gaps were within 0.1 eV of VASP's. Its effect on the slabs is untested.", "warnings": ["Nothing tests how far the two crystals would react in time, or whether this interface could be grown. Other faces, endings or oxygen contents can give very different values."], "caution": "Some of these results are doubtful; see the notes after them.", "substrate": {"formula": "AlP", "space_group": "F-43m", "lattice_lengths_A": [5.464, 5.464, 5.464], "face": "(110)", "cells_in_the_ending": 1, "outer_planes_before_relaxing": "AlP, AlP at 1.9 Å", "on_the_relaxed_bare_face": "each element's outermost atom lies at a depth of 0.0 Å for P and 0.6 Å for Al", "hse06_gap_eV": 2.27, "r2scan_rvv10_gap_without_spin_orbit_coupling_eV": 1.86, "spin_orbit_coupling_included": false, "bare_ionisation_energy_eV": 6.29, "bare_electron_affinity_eV": 4.02}, "film": {"formula": "K2Se", "space_group": "Fm-3m", "lattice_lengths_A": [7.636, 7.636, 7.636], "face": "(110)", "cells_in_the_ending": 1, "outer_planes_before_relaxing": "K₂Se, K₂Se at 2.7 Å", "on_the_relaxed_bare_face": "each element's outermost atom lies at a depth of 0.0 Å for K and 0.1 Å for Se", "note": "The lattice lengths are the unstrained crystal's, and the bare levels the strained film's.", "hse06_gap_eV": 2.96, "r2scan_rvv10_gap_without_spin_orbit_coupling_eV": 2.48, "spin_orbit_coupling_included": true, "bare_ionisation_energy_eV": 4.53, "bare_electron_affinity_eV": 1.57}, "fit": "1 cell of K₂Se(110) on 2 of AlP(110), with [1-10] along [001], in 42.2 Å² and 61 atoms; the film is strained by +1.2% and +1.2% in the plane and −0.9% along its normal", "values": {"valence_offset_eV": -0.79, "conduction_offset_eV": -0.1, "work_of_separation_J_per_m2": 0.77, "shortest_distance_across_A": 2.42, "interface_dipole_eV": -2.54, "alignment": "between types I and II, as the two conduction edges are nearly level"}, "standard_errors": {}, "definitions": {"valence_offset_eV": "The film's valence edge less the substrate's.", "conduction_offset_eV": "The film's conduction edge less the substrate's.", "work_of_separation_J_per_m2": "The energy to part the interface into two relaxed slabs, with the film still strained.", "shortest_distance_across_A": "The shortest distance between an atom of the substrate and one of the film.", "interface_dipole_eV": "How far joining raises the film's levels against the substrate's, from where a common vacuum level puts them."}, "search": ["the learned potential PET-MAD, with D3's dispersion, relaxed 32 placings, and has a work of separation of 0.81 J/m² for this one", "AlP ends, before relaxing and in one cell of its face, in AlP, AlP at 1.9 Å", "K₂Se ends, before relaxing and in one cell of its face, in K₂Se, K₂Se at 2.7 Å"], "other_endings": [], "bonding": "shortest distance across 2.42 Å (Se–Al, the film's atom first); contacts within 1.17 times their covalent radii and 0.7 Å of both atoms' shortest: Se–Al 2.4 per nm² at 2.42 Å, K–P 7.1 per nm² at 3.06–3.50 Å, K–Al 2.4 per nm² at 3.49 Å", "structure": {"cell_A": [[0.0, 5.464, 0.0], [-7.727, 0.0, 0.0], [0.0, 0.0, 50.4]], "symbols": "Al P Al P Al P Al P Al P Al P Al P Al P Al P Al P Al P Al P Al P Al P Al P Al P Al P Al P Al P Al P K K Se K K Se K K Se K K Se K K Se K K Se K K Se", "substrate_atoms": 40, "positions_from_the_learned_potential_A": [[-1.94, 2.33, 7.94], [-3.87, 1.22, 7.33], [-3.86, 0.0, 9.35], [-1.93, 4.1, 9.45], [-1.93, 2.72, 11.39], [-3.86, 1.34, 11.35], [-3.86, 0.0, 13.29], [-1.93, 4.1, 13.29], [-1.93, 2.73, 15.23], [-3.86, 1.37, 15.23], [-3.86, 0.0, 17.16], [-1.93, 4.1, 17.16], [-1.93, 2.73, 19.09], [-3.86, 1.37, 19.09], [-3.86, 5.45, 20.98], [-1.92, 4.08, 21.03], [-1.88, 2.73, 22.99], [-3.86, 1.41, 22.9], [-3.88, 5.0, 24.25], [-1.95, 4.01, 24.97], [-5.8, 2.33, 7.94], [-0.0, 1.22, 7.33], [-0.0, 0.0, 9.35], [-5.8, 4.1, 9.45], [-5.79, 2.72, 11.39], [-7.73, 1.34, 11.35], [0.0, 0.0, 13.29], [-5.8, 4.1, 13.29], [-5.8, 2.73, 15.23], [0.0, 1.37, 15.23], [0.0, 0.0, 17.16], [-5.8, 4.1, 17.16], [-5.8, 2.73, 19.09], [0.0, 1.37, 19.09], [-0.0, 0.0, 21.04], [-5.8, 4.09, 21.01], [-5.84, 2.73, 22.96], [-7.73, 1.32, 23.02], [-7.7, 5.37, 24.96], [-5.8, 3.98, 24.93], [-5.58, 2.95, 43.06], [-1.39, 2.95, 43.07], [-7.34, 0.22, 42.92], [-1.57, 0.22, 40.38], [-5.38, 0.22, 40.38], [-3.48, 2.95, 40.51], [-5.42, 2.94, 37.76], [-1.53, 2.95, 37.76], [-7.34, 0.21, 37.77], [-1.55, 0.21, 35.09], [-5.39, 0.21, 35.09], [-3.47, 2.94, 35.09], [-5.42, 2.94, 32.41], [-1.53, 2.95, 32.41], [-7.34, 0.21, 32.42], [-1.69, 0.36, 29.9], [-5.41, 0.17, 29.68], [-3.47, 2.99, 29.79], [-4.21, 2.01, 26.68], [-0.86, 3.42, 27.78], [-7.39, 0.75, 27.21]], "relaxed_positions_A": [[-1.94, 2.33, 7.94], [-3.87, 1.22, 7.33], [-3.86, 0.0, 9.35], [-1.93, 4.1, 9.45], [-1.93, 2.72, 11.39], [-3.86, 1.34, 11.35], [-3.86, 0.0, 13.29], [-1.93, 4.1, 13.29], [-1.93, 2.73, 15.23], [-3.86, 1.37, 15.23], [-3.86, 0.0, 17.16], [-1.93, 4.1, 17.16], [-1.93, 2.73, 19.09], [-3.86, 1.37, 19.09], [-3.86, 5.45, 20.99], [-1.92, 4.08, 21.03], [-1.88, 2.74, 23.0], [-3.86, 1.41, 22.91], [-3.89, 5.01, 24.27], [-1.95, 4.02, 24.98], [-5.8, 2.33, 7.94], [-0.0, 1.22, 7.33], [-0.0, 0.0, 9.35], [-5.8, 4.1, 9.45], [-5.79, 2.72, 11.39], [-7.73, 1.34, 11.35], [0.0, 0.0, 13.29], [-5.8, 4.1, 13.29], [-5.8, 2.73, 15.23], [0.0, 1.37, 15.23], [0.0, 0.0, 17.16], [-5.8, 4.1, 17.16], [-5.8, 2.73, 19.09], [0.0, 1.37, 19.09], [-0.0, 0.01, 21.05], [-5.8, 4.09, 21.02], [-5.84, 2.74, 22.97], [-7.73, 1.32, 23.03], [-7.7, 5.39, 24.97], [-5.8, 3.99, 24.94], [-5.57, 2.97, 43.11], [-1.38, 2.97, 43.12], [-7.33, 0.24, 42.98], [-1.56, 0.23, 40.43], [-5.37, 0.23, 40.44], [-3.47, 2.97, 40.57], [-5.41, 2.96, 37.82], [-1.52, 2.96, 37.82], [-7.33, 0.23, 37.82], [-1.54, 0.23, 35.14], [-5.38, 0.23, 35.14], [-3.46, 2.96, 35.15], [-5.41, 2.96, 32.47], [-1.52, 2.96, 32.47], [-7.33, 0.23, 32.47], [-1.67, 0.34, 29.92], [-5.41, 0.18, 29.72], [-3.46, 2.99, 29.84], [-4.24, 2.01, 26.7], [-0.87, 3.39, 27.78], [-7.38, 0.72, 27.24]], "largest_force_eV_per_A": 0.02}, "notes_on_the_results": {"warnings": ["The joined cell has rearranged, moving an atom of K in K₂Se by 1.6 Å, and another search could end elsewhere."]}, "run_times": ["structure search with the learned potential PET-MAD and D3 (61 atoms): 167 s on 16 vCPUs (AMD EPYC).", "r²SCAN+rVV10 potentials and edges of a bulk crystal in our DFT code, 2 runs (2 to 3 atoms): 5 to 12 s each on 16 vCPUs (AMD EPYC).", "HSE06 band edges of a bulk crystal in our DFT code, 2 runs (2 to 3 atoms): 4 to 11 s each on 16 vCPUs (AMD EPYC).", "r²SCAN+rVV10 relaxation of a slab in our DFT code, 3 runs (21 to 61 atoms): 20 to 78 s each on 16 vCPUs (Intel Xeon).", "r²SCAN+rVV10 single point of a slab in our DFT code, 3 runs (21 to 61 atoms): 13 to 55 s each on 16 vCPUs (AMD EPYC, Intel Xeon)."]}